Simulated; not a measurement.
{"material": "Ia-3 Gd₂O₃(110) on Pm-3m SrTiO₃(110)", "family": "junctions of semiconductors and insulators", "design": {"substrate": "SrTiO3", "film": "Gd2O3", "fit": 1}, "method": "One abrupt interface between two stoichiometric slabs in vacuum, at 0 K, with the film strained to the substrate. Indices are on the axes of each space group's standard setting. Each crystal was relaxed beforehand in r²SCAN+rVV10 in VASP. The learned potential PET-MAD ranked its faces and endings, and with D3 chose the arrangement, and but for magnetic metals and some other magnets set the film's thinning and inner displacements and each slab's far face, which DFT holds as they are. r²SCAN+rVV10 in our DFT code (PAW, 480 eV, dipole correction) relaxed up to 6 Å on each side of the interface, and the same atoms of each slab alone, for up to three pairs of endings. The values are those of the pair with the highest work of separation less the cost of its two cuts, which is the potential's less what the bare slabs gain in DFT. Band edges are those of the unstrained bulk crystals in HSE06, plus any spin–orbit shift from r²SCAN in VASP, lined up by the atoms' potentials in each slab's middle, and followed to the interface along any field there.", "check_against_measurements": {"summary": "The valence offsets were compared with published measurements on 103 pairs, whatever face was measured, and the conduction offsets on 40, many of them derived from measured gaps. They were 0.91 and 0.93 eV off (root mean square). Half of the valence offsets were within 0.38 eV, but 19 missed by over 1 eV, and the worst by 3.9 eV. Sorted afterwards, those with a face that is said to be made neutral by a partly filled plane, or with a warning of a field, did no better than predicting no change, and those with a gap of over 6 eV were about 1.2 eV off. The work and the dipole are unchecked. About a fifth of the library was added after this comparison: most of its magnets, ordered alloys and semimetals, every crystal of over 24 atoms, and those with Pr, Nd or a noble gas.", "properties": {"valence offset": {"bar": "missed, with a mean error in a change of 0.92 eV, against a bar of 0.35 and 1.76 for predicting no change", "least_change_taken_as_resolved": "0.95 eV"}, "conduction offset": {"bar": "missed, with a mean error in a change of 0.70 eV, against a bar of 0.35 and 1.42 for predicting no change", "least_change_taken_as_resolved": "0.95 eV"}}}, "known_limit": "Where our DFT code holds a lanthanide's 4f shell in the core, it uses pslibrary's PAW files with an added f projector. That projector was set by agreement with VASP, so a repeat in VASP isn't wholly independent.", "warnings": ["The 4f electrons of Gd are held in the core, as for a trivalent atom, by pslibrary's PAW files with an added f projector that was set by agreement with VASP.", "Only those faces of Gd₂O₃ that have small cells were tried, so it may have one of lower energy.", "Nothing tests how far the two crystals would react in time, or whether this interface could be grown. Other faces, endings or oxygen contents can give very different values."], "caution": "Some of these results are doubtful; see the notes after them.", "substrate": {"formula": "SrTiO3", "space_group": "Pm-3m", "lattice_lengths_A": [3.902, 3.902, 3.902], "face": "(110)", "cells_in_the_ending": 1, "outer_planes_before_relaxing": "O, SrTiO at 1.4 Å, O₂ at 2.8 Å (the cut goes through a plane of O₂, and leaves it partly filled, with O)", "on_the_relaxed_bare_face": "each element's outermost atom lies at a depth of 0.0 Å for O, 1.0 Å for Ti and 1.0 Å for Sr", "hse06_gap_eV": 3.34, "r2scan_rvv10_gap_without_spin_orbit_coupling_eV": 2.27, "spin_orbit_coupling_included": true, "bare_ionisation_energy_eV": 7.16, "bare_electron_affinity_eV": 3.83}, "film": {"formula": "Gd2O3", "space_group": "Ia-3", "lattice_lengths_A": [10.717, 10.717, 10.717], "face": "(110)", "cells_in_the_ending": 1, "outer_planes_before_relaxing": "GdO₃, Gd₃O₂ at 0.4 Å, O at 0.6 Å, Gd₃O₃ at 2.1 Å", "on_the_relaxed_bare_face": "each element's outermost atom lies at a depth of 0.0 Å for O and 0.2 Å for Gd", "note": "The lattice lengths are the unstrained crystal's, and the bare levels the strained film's.", "hse06_gap_eV": 5.39, "r2scan_rvv10_gap_without_spin_orbit_coupling_eV": 4.34, "spin_orbit_coupling_included": true, "bare_ionisation_energy_eV": 5.96, "bare_electron_affinity_eV": 0.57}, "fit": "1 cell of Gd₂O₃(110) on 4 of SrTiO₃(110), with [1-11] along [1-12], in 86.1 Å² and 240 atoms; the film is strained by +3.0% and +3.0% in the plane and −1.9% along its normal", "values": {"valence_offset_eV": 0.76, "conduction_offset_eV": 2.82, "work_of_separation_J_per_m2": 1.3, "shortest_distance_across_A": 2.27, "interface_dipole_eV": -0.44, "alignment": "staggered (type II), with the lower conduction edge in SrTiO₃ and the higher valence edge in Gd₂O₃"}, "standard_errors": {"valence_offset_eV": 0.06, "conduction_offset_eV": 0.06, "interface_dipole_eV": 0.16, "shortest_distance_across_A": 0.03}, "definitions": {"valence_offset_eV": "The film's valence edge less the substrate's.", "conduction_offset_eV": "The film's conduction edge less the substrate's.", "work_of_separation_J_per_m2": "The energy to part the interface into two relaxed slabs, with the film still strained.", "shortest_distance_across_A": "The shortest distance between an atom of the substrate and one of the film.", "interface_dipole_eV": "How far joining raises the film's levels against the substrate's, from where a common vacuum level puts them.", "standard_errors": "Rough allowances for tied endings, a field in a slab, charge in r²SCAN's bands or a semimetal's gap on the k-mesh. They aren't statistical, and leave out the method's own error."}, "search": ["the learned potential PET-MAD, with D3's dispersion, relaxed 32 placings of 2 pairs of endings, and has a work of separation of 1.40 J/m² for this one", "SrTiO₃ ends, before relaxing and in one cell of its face, in O, SrTiO at 1.4 Å, O₂ at 2.8 Å (the cut goes through a plane of O₂, and leaves it partly filled, with O)", "Gd₂O₃ ends, before relaxing and in one cell of its face, in GdO₃, Gd₃O₂ at 0.4 Å, O at 0.6 Å, Gd₃O₃ at 2.1 Å", "the potential has no spin, and was given Y in place of Gd"], "other_endings": ["in the same DFT with Gd₂O₃ ending in Gd₃O₃, GdO₃ at 0.4 Å, GdO₃ at 1.9 Å, Gd₃O₂ at 2.2 Å, which ranks 0.00 J/m² behind: valence offset +0.63 eV, conduction offset +2.69 eV, dipole −0.75 eV and work of separation 1.30 J/m², with a bare ionisation energy of 5.77 eV for Gd₂O₃ and Gd–O nearest across (its joined cell's furthest atom, of O, moved 0.48 Å)", "another pair of endings ties with the first, in this ranking or in the potential's alone, so its values could have come first"], "bonding": "shortest distance across 2.27 Å (Gd–O, the film's atom first); contacts within 1.17 times their covalent radii and 0.7 Å of both atoms' shortest: Gd–O 4.6 per nm² at 2.27–2.34 Å, O–Sr 3.5 per nm² at 2.44–2.47 Å", "structure": {"cell_A": [[7.804, 5.518, 0.0], [-7.804, 5.518, 0.0], [0.0, 0.0, 50.4]], "symbols": "O Sr Ti O O O Sr Ti O O O Sr Ti O O O Sr Ti O O O Sr Ti O O O Sr Ti O O O Sr Ti O O O Sr Ti O O O Sr Ti O O O Sr Ti O O O Sr Ti O O O Sr Ti O O O Sr Ti O O O Sr Ti O O O Sr Ti O O O Sr Ti O O O Sr Ti O O O Sr Ti O O O Sr Ti O O O Sr Ti O O O Sr Ti O O O Sr Ti O O O Sr Ti O O O Sr Ti O O O Sr Ti O O O Sr Ti O O O Sr Ti O O O Sr Ti O O Gd O O O Gd Gd O O O Gd O Gd O O Gd Gd O O Gd O Gd O O O Gd Gd O O O Gd O Gd O O Gd Gd O O Gd O Gd O O O Gd Gd O O O Gd O Gd O O Gd Gd O O Gd O Gd O O O Gd Gd O O O Gd O Gd O O Gd Gd O O Gd O Gd O O O Gd Gd O O O Gd O Gd O O Gd Gd O O Gd O", "substrate_atoms": 140, "positions_from_the_learned_potential_A": [[5.86, 4.44, 6.52], [-3.9, 5.59, 7.6], [-1.95, 8.55, 7.55], [-3.9, 8.12, 7.43], [-1.95, 6.72, 8.84], [-1.95, 9.48, 9.1], [3.9, 2.79, 10.37], [-1.95, 5.58, 10.33], [-3.9, 5.5, 10.33], [-1.95, 9.66, 11.72], [-1.95, 6.9, 11.72], [-3.9, 5.52, 13.1], [-1.95, 8.28, 13.1], [-3.9, 8.28, 13.1], [-1.95, 6.9, 14.48], [-1.95, 9.66, 14.48], [3.9, 2.76, 15.86], [-1.95, 5.52, 15.86], [-3.9, 5.52, 15.86], [-1.95, 9.66, 17.24], [-1.95, 6.9, 17.24], [-3.9, 5.52, 18.62], [-1.95, 8.28, 18.62], [3.9, 2.76, 18.62], [-1.95, 6.94, 20.12], [5.83, 4.18, 19.92], [3.9, 2.77, 21.25], [-1.99, 5.54, 21.43], [-3.89, 5.48, 21.39], [-1.97, 9.34, 22.51], [-1.91, 6.52, 23.05], [-3.89, 5.51, 24.55], [-1.95, 8.35, 23.97], [-3.92, 8.03, 24.03], [5.71, 4.16, 25.23], [1.95, 4.44, 6.52], [0.0, 0.07, 7.6], [1.95, 3.03, 7.55], [0.0, 2.6, 7.43], [-5.85, 6.72, 8.84], [1.95, 3.96, 9.1], [0.0, 2.79, 10.37], [-5.85, 5.58, 10.33], [0.0, 11.02, 10.33], [1.95, 4.14, 11.72], [1.95, 1.38, 11.72], [0.0, 0.0, 13.1], [1.95, 2.76, 13.1], [-0.0, 2.76, 13.1], [1.95, 1.38, 14.48], [1.95, 4.14, 14.48], [-0.0, 2.76, 15.86], [-5.85, 5.52, 15.86], [0.0, 0.0, 15.86], [1.95, 4.14, 17.24], [1.95, 1.38, 17.24], [0.0, 0.0, 18.62], [1.95, 2.76, 18.62], [-0.0, 2.76, 18.62], [1.96, 1.43, 20.12], [1.98, 4.19, 19.92], [-0.0, 2.77, 21.25], [-5.9, 5.55, 21.45], [0.01, 10.98, 21.28], [1.96, 3.82, 22.48], [-5.9, 6.49, 23.06], [0.03, 10.95, 24.85], [1.94, 2.82, 23.95], [0.03, 2.53, 24.13], [2.0, 4.19, 25.18], [-5.85, 4.44, 6.52], [0.0, 5.59, 7.6], [1.95, 8.55, 7.55], [0.0, 8.12, 7.43], [1.95, 6.72, 8.84], [1.95, 9.48, 9.1], [0.0, 8.31, 10.37], [1.95, 5.58, 10.33], [0.0, 5.5, 10.33], [1.95, 9.66, 11.72], [1.95, 6.9, 11.72], [-0.0, 5.52, 13.1], [1.95, 8.28, 13.1], [-0.0, 8.28, 13.1], [1.95, 6.9, 14.48], [1.95, 9.66, 14.48], [-0.0, 8.28, 15.86], [1.95, 5.52, 15.86], [-0.0, 5.52, 15.86], [1.95, 9.66, 17.24], [1.95, 6.9, 17.24], [-0.0, 5.52, 18.62], [1.95, 8.28, 18.62], [-0.0, 8.28, 18.62], [1.96, 6.94, 20.11], [-5.82, 4.17, 19.92], [-0.01, 8.29, 21.27], [1.88, 5.54, 21.39], [0.0, 5.45, 21.3], [1.93, 9.34, 22.51], [1.83, 6.52, 23.03], [-0.04, 5.53, 24.58], [1.98, 8.31, 23.95], [-0.04, 8.12, 24.18], [2.04, 9.53, 25.26], [-1.95, 4.44, 6.52], [3.9, 5.59, 7.6], [-1.95, 3.03, 7.55], [3.9, 8.12, 7.43], [5.85, 6.72, 8.84], [-1.95, 3.96, 9.1], [-3.9, 2.79, 10.37], [5.85, 5.58, 10.33], [3.9, 5.5, 10.33], [-1.95, 4.14, 11.72], [5.85, 6.9, 11.72], [3.9, 5.52, 13.1], [-1.95, 2.76, 13.1], [3.9, 8.28, 13.1], [5.85, 6.9, 14.48], [-1.95, 4.14, 14.48], [3.9, 8.28, 15.86], [5.85, 5.52, 15.86], [3.9, 5.52, 15.86], [-1.95, 4.14, 17.24], [5.85, 6.9, 17.24], [3.9, 5.52, 18.62], [-1.95, 2.76, 18.62], [3.9, 8.28, 18.62], [-1.96, 1.42, 20.11], [-1.97, 4.18, 19.91], [-3.91, 2.81, 21.23], [5.86, 5.55, 21.41], [3.91, 5.51, 21.46], [-1.92, 3.8, 22.47], [5.97, 6.48, 23.04], [3.88, 5.44, 24.06], [-1.93, 2.78, 23.92], [3.91, 7.96, 23.96], [-1.98, 4.06, 25.17], [3.48, 6.64, 43.75], [-5.69, 5.83, 43.78], [-1.94, 5.13, 43.88], [1.67, 7.93, 43.7], [-0.07, 6.39, 43.58], [-0.03, 0.78, 43.59], [-1.64, 7.88, 43.44], [2.0, 5.16, 43.52], [5.57, 5.71, 43.61], [-3.56, 6.61, 43.45], [-0.12, 2.51, 42.34], [-5.63, 4.0, 42.28], [4.04, 8.01, 42.17], [3.7, 2.88, 42.03], [-2.06, 9.49, 42.07], [-1.96, 3.96, 42.01], [0.08, 10.57, 41.87], [-0.2, 5.42, 41.63], [1.67, 3.92, 41.75], [-3.74, 5.41, 41.65], [-0.34, 1.23, 40.3], [-1.74, 7.96, 40.28], [1.85, 8.41, 40.31], [5.49, 5.44, 40.17], [3.87, 7.08, 40.1], [-3.91, 7.14, 40.12], [2.27, 5.43, 40.07], [-1.89, 2.83, 39.95], [1.64, 2.42, 39.95], [0.24, 6.78, 39.9], [-4.06, 5.44, 38.63], [-1.7, 9.49, 38.55], [-7.66, 5.51, 38.55], [-0.2, 5.1, 38.42], [1.92, 9.52, 38.32], [1.91, 4.0, 38.32], [4.02, 2.9, 38.23], [3.69, 8.01, 38.09], [-2.27, 4.03, 38.09], [0.09, 8.08, 38.01], [-4.21, 6.76, 36.69], [2.18, 5.55, 36.63], [5.76, 5.12, 36.63], [1.6, 2.57, 36.52], [-0.03, 0.9, 36.47], [-0.03, 6.38, 36.46], [-1.66, 2.57, 36.41], [-5.83, 5.13, 36.3], [-2.24, 5.56, 36.29], [4.14, 6.75, 36.24], [-0.16, 8.09, 34.92], [2.2, 4.02, 34.83], [-3.77, 8.01, 34.83], [3.7, 8.42, 34.7], [-1.99, 4.0, 34.61], [-1.99, 9.52, 34.61], [0.12, 5.1, 34.51], [7.6, 5.51, 34.38], [1.63, 9.5, 34.38], [3.98, 5.43, 34.3], [-0.31, 6.77, 32.97], [-1.73, 2.43, 32.92], [1.86, 2.86, 32.91], [-2.31, 5.42, 32.8], [-3.94, 7.09, 32.75], [3.86, 7.13, 32.75], [-5.58, 5.43, 32.7], [-1.93, 8.39, 32.59], [1.65, 7.97, 32.58], [0.24, 1.24, 32.52], [3.76, 5.44, 31.28], [-1.69, 3.97, 31.15], [0.14, 5.49, 31.2], [-0.22, 10.61, 31.02], [1.91, 4.01, 30.97], [1.89, 9.52, 30.92], [-3.79, 2.93, 30.88], [-4.12, 8.03, 30.73], [5.5, 4.05, 30.76], [0.1, 2.56, 30.62], [3.57, 6.82, 29.31], [-5.65, 5.57, 29.24], [-2.03, 5.18, 29.31], [1.58, 8.09, 29.2], [-0.03, 6.45, 29.08], [-0.05, 0.83, 29.0], [-1.67, 8.07, 29.07], [1.96, 5.19, 29.02], [5.52, 5.57, 28.94], [-3.71, 6.78, 28.81], [-0.14, 2.57, 27.63], [-5.53, 4.06, 27.54], [4.04, 8.12, 27.63], [3.66, 3.05, 27.59], [-2.07, 9.5, 27.48], [-2.02, 3.99, 27.41], [0.05, 10.38, 27.25], [-0.12, 5.46, 27.06], [1.56, 3.88, 27.34], [-3.8, 5.43, 27.0]], "relaxed_positions_A": [[5.86, 4.44, 6.52], [-3.9, 5.59, 7.6], [-1.95, 8.55, 7.55], [-3.9, 8.12, 7.43], [-1.95, 6.72, 8.84], [-1.95, 9.48, 9.1], [3.9, 2.79, 10.37], [-1.95, 5.58, 10.33], [-3.9, 5.5, 10.33], [-1.95, 9.66, 11.72], [-1.95, 6.9, 11.72], [-3.9, 5.52, 13.1], [-1.95, 8.28, 13.1], [-3.9, 8.28, 13.1], [-1.95, 6.9, 14.48], [-1.95, 9.66, 14.48], [3.9, 2.76, 15.86], [-1.95, 5.52, 15.86], [-3.9, 5.52, 15.86], [-1.95, 9.66, 17.24], [-1.95, 6.9, 17.24], [-3.9, 5.52, 18.62], [-1.95, 8.28, 18.62], [3.9, 2.76, 18.62], [-1.95, 6.94, 20.1], [5.82, 4.18, 19.92], [3.91, 2.75, 21.26], [-1.95, 5.53, 21.43], [-3.9, 5.49, 21.37], [-1.98, 9.35, 22.49], [-1.92, 6.53, 23.03], [-3.89, 5.52, 24.55], [-1.96, 8.37, 23.97], [-3.92, 8.04, 24.03], [5.72, 4.2, 25.2], [1.95, 4.44, 6.52], [0.0, 0.07, 7.6], [1.95, 3.03, 7.55], [0.0, 2.6, 7.43], [-5.85, 6.72, 8.84], [1.95, 3.96, 9.1], [0.0, 2.79, 10.37], [-5.85, 5.58, 10.33], [0.0, 11.02, 10.33], [1.95, 4.14, 11.72], [1.95, 1.38, 11.72], [0.0, 0.0, 13.1], [1.95, 2.76, 13.1], [0.0, 2.76, 13.1], [1.95, 1.38, 14.48], [1.95, 4.14, 14.48], [0.0, 2.76, 15.86], [-5.85, 5.52, 15.86], [0.0, 0.0, 15.86], [1.95, 4.14, 17.24], [1.95, 1.38, 17.24], [0.0, 0.0, 18.62], [1.95, 2.76, 18.62], [0.0, 2.76, 18.62], [1.96, 1.43, 20.11], [1.97, 4.18, 19.91], [0.01, 2.75, 21.27], [-5.84, 5.54, 21.45], [0.01, 10.97, 21.26], [1.96, 3.83, 22.48], [-5.9, 6.51, 23.04], [0.03, 10.97, 24.83], [1.94, 2.84, 23.96], [0.03, 2.55, 24.13], [2.01, 4.22, 25.15], [-5.85, 4.44, 6.52], [0.0, 5.59, 7.6], [1.95, 8.55, 7.55], [0.0, 8.12, 7.43], [1.95, 6.72, 8.84], [1.95, 9.48, 9.1], [0.0, 8.31, 10.37], [1.95, 5.58, 10.33], [0.0, 5.5, 10.33], [1.95, 9.66, 11.72], [1.95, 6.9, 11.72], [0.0, 5.52, 13.1], [1.95, 8.28, 13.1], [0.0, 8.28, 13.1], [1.95, 6.9, 14.48], [1.95, 9.66, 14.48], [0.0, 8.28, 15.86], [1.95, 5.52, 15.86], [0.0, 5.52, 15.86], [1.95, 9.66, 17.24], [1.95, 6.9, 17.24], [0.0, 5.52, 18.62], [1.95, 8.28, 18.62], [0.0, 8.28, 18.62], [1.95, 6.93, 20.09], [-5.83, 4.16, 19.92], [0.0, 8.27, 21.29], [1.92, 5.54, 21.38], [-0.01, 5.45, 21.29], [1.95, 9.35, 22.5], [1.83, 6.54, 23.0], [-0.04, 5.54, 24.58], [1.97, 8.33, 23.96], [-0.04, 8.13, 24.16], [2.03, 9.57, 25.25], [-1.95, 4.44, 6.52], [3.9, 5.59, 7.6], [-1.95, 3.03, 7.55], [3.9, 8.12, 7.43], [5.85, 6.72, 8.84], [-1.95, 3.96, 9.1], [-3.9, 2.79, 10.37], [5.85, 5.58, 10.33], [3.9, 5.5, 10.33], [-1.95, 4.14, 11.72], [5.85, 6.9, 11.72], [3.9, 5.52, 13.1], [-1.95, 2.76, 13.1], [3.9, 8.28, 13.1], [5.85, 6.9, 14.48], [-1.95, 4.14, 14.48], [3.9, 8.28, 15.86], [5.85, 5.52, 15.86], [3.9, 5.52, 15.86], [-1.95, 4.14, 17.24], [5.85, 6.9, 17.24], [3.9, 5.52, 18.62], [-1.95, 2.76, 18.62], [3.9, 8.28, 18.62], [-1.96, 1.42, 20.09], [-1.97, 4.17, 19.9], [-3.9, 2.79, 21.25], [5.91, 5.54, 21.4], [3.89, 5.52, 21.43], [-1.93, 3.81, 22.47], [5.97, 6.5, 23.01], [3.89, 5.44, 24.03], [-1.93, 2.8, 23.93], [3.91, 7.97, 23.97], [-1.97, 4.09, 25.15], [3.48, 6.67, 43.88], [-5.69, 5.86, 43.91], [-1.94, 5.16, 44.01], [1.67, 7.97, 43.83], [-0.07, 6.43, 43.71], [-0.03, 0.81, 43.72], [-1.64, 7.91, 43.57], [2.0, 5.2, 43.65], [5.57, 5.75, 43.74], [-3.56, 6.64, 43.58], [-0.13, 2.54, 42.47], [-5.63, 4.04, 42.41], [4.04, 8.04, 42.3], [3.69, 2.91, 42.16], [-2.06, 9.52, 42.2], [-1.96, 4.0, 42.14], [0.08, 10.6, 42.0], [-0.21, 5.45, 41.76], [1.67, 3.96, 41.88], [-3.74, 5.44, 41.78], [-0.34, 1.27, 40.43], [-1.74, 8.0, 40.41], [1.85, 8.44, 40.44], [5.48, 5.47, 40.3], [3.86, 7.11, 40.23], [-3.91, 7.18, 40.25], [2.27, 5.46, 40.21], [-1.89, 2.87, 40.08], [1.64, 2.46, 40.08], [0.24, 6.81, 40.03], [-4.07, 5.47, 38.76], [-1.71, 9.52, 38.68], [-7.67, 5.54, 38.68], [-0.2, 5.13, 38.55], [1.92, 9.55, 38.45], [1.91, 4.04, 38.45], [4.02, 2.94, 38.36], [3.69, 8.04, 38.22], [-2.27, 4.06, 38.22], [0.09, 8.11, 38.14], [-4.21, 6.79, 36.82], [2.18, 5.59, 36.76], [5.76, 5.15, 36.76], [1.6, 2.6, 36.65], [-0.03, 0.94, 36.6], [-0.03, 6.42, 36.59], [-1.66, 2.61, 36.54], [-5.83, 5.17, 36.43], [-2.24, 5.6, 36.42], [4.14, 6.78, 36.37], [-0.16, 8.12, 35.05], [2.2, 4.05, 34.96], [-3.77, 8.04, 34.96], [3.7, 8.45, 34.83], [-1.99, 4.03, 34.74], [-1.99, 9.55, 34.74], [0.12, 5.13, 34.64], [7.6, 5.54, 34.51], [1.63, 9.53, 34.51], [3.98, 5.46, 34.43], [-0.32, 6.8, 33.1], [-1.74, 2.47, 33.05], [1.85, 2.9, 33.04], [-2.31, 5.45, 32.93], [-3.95, 7.13, 32.88], [3.86, 7.17, 32.88], [-5.58, 5.46, 32.83], [-1.93, 8.43, 32.72], [1.64, 8.0, 32.71], [0.24, 1.28, 32.65], [3.77, 5.47, 31.36], [-1.7, 4.02, 31.25], [0.13, 5.54, 31.26], [-0.21, 10.65, 31.11], [1.91, 4.04, 31.07], [1.89, 9.56, 31.03], [-3.79, 2.97, 30.95], [-4.12, 8.05, 30.81], [5.51, 4.07, 30.85], [0.08, 2.6, 30.7], [3.58, 6.85, 29.39], [-5.66, 5.6, 29.29], [-2.04, 5.22, 29.34], [1.58, 8.13, 29.25], [-0.03, 6.48, 29.14], [-0.05, 0.88, 29.08], [-1.67, 8.13, 29.12], [1.96, 5.23, 29.08], [5.54, 5.61, 29.0], [-3.71, 6.82, 28.88], [-0.14, 2.63, 27.68], [-5.55, 4.09, 27.57], [4.05, 8.15, 27.66], [3.67, 3.09, 27.61], [-2.06, 9.56, 27.51], [-2.01, 4.02, 27.44], [0.06, 10.44, 27.24], [-0.1, 5.54, 27.04], [1.58, 3.93, 27.36], [-3.82, 5.47, 26.99]], "largest_force_eV_per_A": 0.023}, "notes_on_the_results": {"warnings": ["SrTiO₃'s bare levels, and so the dipole, are those of its partly filled plane, and may be far from a real surface's. So may the line-up, where the crystals hardly bond."]}, "run_times": ["structure search with the learned potential PET-MAD and D3 (240 atoms): 654 s on 16 vCPUs (AMD EPYC).", "r²SCAN+rVV10 potentials and edges of a bulk crystal in our DFT code (5 atoms): 4 s on 16 vCPUs (AMD EPYC).", "HSE06 band edges of a bulk crystal in our DFT code (5 atoms): 5 s on 16 vCPUs (Intel Xeon).", "r²SCAN+rVV10 potentials and edges of a bulk crystal in our DFT code (40 atoms): 15 s on 16 vCPUs (AMD EPYC).", "HSE06 band edges of a bulk crystal in our DFT code (40 atoms): 206 s on 60 vCPUs (AMD EPYC).", "r²SCAN+rVV10 relaxation of a slab in our DFT code, 8 runs (100 to 240 atoms): 278 to 5,883 s each on 16 vCPUs (AMD EPYC, Intel Xeon).", "r²SCAN+rVV10 single point of a slab in our DFT code, 2 runs (240 atoms): 1,760 to 2,146 s each on 60 vCPUs (Intel Xeon).", "r²SCAN+rVV10 relaxation of a slab in our DFT code (140 atoms): 144 s on 16 vCPUs (AMD EPYC).", "r²SCAN+rVV10 single point of a slab in our DFT code (140 atoms): 244 s on 16 vCPUs (AMD EPYC).", "r²SCAN+rVV10 single point of a slab in our DFT code, 2 runs (100 atoms): 431 to 517 s each on 16 vCPUs (AMD EPYC)."]}